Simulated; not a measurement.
{"formula": "CrSe3", "space_group": "P2_1/c", "property": "orbital make-up of the electronic states", "method": {"name": "r²SCAN+rVV10, with Löwdin's projections of the states", "program": "our DFT code", "known_error": "In our tests on 61 crystals, our DFT code and VASP agreed within 0.05 eV on a centre and 1 point on a share nine times in ten, but another choice of orbitals often changes a share by 10 to 60% of itself, and typically moves a centre by 0.1 eV, or by 0.3 for an early metal's d and 0.7 for a metal's p."}, "notes": ["Our DFT code projects the states on free atoms' orbitals, made orthogonal by Löwdin's method, and our own script averages over energy, so counts and shares are approximate.", "A shell's centre is the mean energy of the middle 80% of its filled states, over all its element's atoms, and its marks are the means around their 10% and 90% points. Its count includes its share of the bonds, so a formally empty shell has one too.", "Energies are from the valence-band top, and states are counted down to −17 eV. A shell may have gaps between its marks, so its centre is a mean and needn't be a level. Weight in a distant band can pull a mark far out, and the centre too.", "The shares of the highest filled and the lowest empty state are means over any states that are degenerate with them. Those within 0.3 eV can differ, since a flatter band nearby can outweigh that state.", "The rest of the states lies in shells that aren't named, such as most elements' outer s, or in no orbital, as between the atoms. Most metals' empty p shells aren't projected on, so their neighbours' counts and shares take in part of that weight.", "These states are calculated without spin–orbit coupling, which would split Se 4p.", "The remaining notes are on the crystal's structure and ground state.", "Without a U, the gap in r²SCAN+rVV10 of a compound with moments on an open d shell can be several times too narrow.", "r²SCAN+rVV10 can choose the wrong magnetic order, or give one to a crystal that really has none."], "caution": "The crystal's structure or ground state is in some doubt; see the notes after the results.", "values": {"filled_shells": {"Cr 3d": {"electrons_per_atom": 4.8, "centre_eV": -1.96, "lower_mark_eV": -4.7, "upper_mark_eV": -0.7}, "Se 4p": {"electrons_per_atom": 4.3, "centre_eV": -2.95, "lower_mark_eV": -5.8, "upper_mark_eV": -0.7}}, "shares_within_0.3_eV_of_the_valence_band_top_percent": {"Se 4p": 72, "Cr 3d": 25, "the rest": 4}, "shares_within_0.3_eV_of_the_conduction_band_bottom_percent": {"Se 4p": 62, "Cr 3d": 27, "the rest": 10}, "shares_of_the_highest_filled_state_percent": {"Se 4p": 78, "Cr 3d": 19, "the rest": 3}, "shares_of_the_lowest_empty_state_percent": {"Se 4p": 55, "Cr 3d": 34, "the rest": 12}}, "structure": {"cell": {"a": 7.387, "b": 10.337, "c": 10.54, "beta": 117.99}, "sites": [["Cr", "4e", 0.0012, 0.0002, 0.1721], ["Cr", "4e", 0.0119, 0.2224, 0.5039], ["Se", "4e", 0.2265, 0.5901, 0.574], ["Se", "4e", 0.2149, 0.6121, 0.2333], ["Se", "4e", 0.2166, 0.6123, 0.909], ["Se", "4e", 0.2584, 0.1786, 0.927], ["Se", "4e", 0.2584, 0.1807, 0.2442], ["Se", "4e", 0.2874, 0.0458, 0.5948]], "relaxed_in": "r²SCAN+rVV10", "starting_structure": "a guess, made by putting other elements into another crystal's structure, and relaxing or resizing it with learned potentials"}, "ground_state": {"method": "r²SCAN+rVV10", "program": "our DFT code", "energy_above_hull_meV_per_atom": 4, "magnetic_order": "antiferromagnetic"}, "notes_on_the_results": {"notes": ["The remaining notes are on the crystal's structure and ground state.", "Against the structure on which the magnetic orders were first compared, the lowest one's relaxation strains the crystal by up to 2.3% and shifts atoms by up to 0.10 Å."]}, "run_times": {"this_property": ["Our DFT code, r²SCAN+rVV10 single point with density of states (32 atoms, 48 k-points, 288-point k-mesh for the density of states, spin-polarised): 12 min on 16 vCPUs (Intel Xeon)."]}}